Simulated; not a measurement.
{"formula": "LuB12H12", "space_group": "C2/c", "property": "orbital make-up of the electronic states", "method": {"name": "r²SCAN, with Löwdin's projections of the states", "program": "our DFT code", "known_error": "In our tests on 61 crystals, our DFT code and VASP agreed within 0.05 eV on a centre and 1 point on a share nine times in ten, but another choice of orbitals often changes a share by 10 to 60% of itself, and typically moves a centre by 0.1 eV, or by 0.3 for an early metal's d and 0.7 for a metal's p."}, "notes": ["Our DFT code projects the states on free atoms' orbitals, made orthogonal by Löwdin's method, and our own script averages over energy, so counts and shares are approximate.", "A shell's centre is the mean energy of the middle 80% of its filled states, over all its element's atoms, and its marks are the means around their 10% and 90% points. Its count includes its share of the bonds, so a formally empty shell has one too.", "Energies are from the valence-band top, and states are counted down to −12 eV, or −17 for Lu 5d and B 2p. A shell may have gaps between its marks, so its centre is a mean and needn't be a level. Weight in a distant band can pull a mark far out, and the centre too.", "The shares of the highest filled and the lowest empty state are means over any states that are degenerate with them. Those within 0.3 eV can differ, since a flatter band nearby can outweigh that state.", "The rest of the states lies in shells that aren't named, such as most elements' outer s, or in no orbital, as between the atoms. Most metals' empty p shells aren't projected on, so their neighbours' counts and shares take in part of that weight.", "The d shell of Lu is wide enough to take in part of the neighbours' states, so its weight in the filled states can be too high.", "r²SCAN puts Lu's filled 4f levels too high, so their centre is too shallow.", "These states are calculated without spin–orbit coupling, which would split Lu 4f.", "The remaining notes are on the crystal's structure and ground state.", "r²SCAN can choose the wrong magnetic order, or give one to a crystal that really has none."], "caution": "The crystal's structure or ground state is in some doubt; see the notes after the results.", "structure": {"cell": {"a": 6.569, "b": 12.151, "c": 12.526, "beta": 91.61}, "sites": [["Lu", "4e", 0, 0.1944, 0.25], ["B", "8f", 0.0422, 0.1386, 0.8857], ["B", "8f", 0.0881, 0.0211, 0.8045], ["B", "8f", 0.09, 0.2565, 0.8046], ["B", "8f", 0.1616, 0.211, 0.6767], ["B", "8f", 0.1648, 0.0655, 0.6751], ["B", "8f", 0.2416, 0.1385, 0.7932], ["H", "8f", 0.0749, 0.1392, -0.0206], ["H", "8f", 0.0857, 0.3585, 0.1717], ["H", "8f", 0.155, 0.0614, 0.3468], ["H", "8f", 0.1652, 0.3386, 0.8426], ["H", "8f", 0.2176, 0.4841, 0.3765], ["H", "8f", 0.2166, 0.2398, 0.3782]], "relaxed_in": "r²SCAN", "starting_structure": "a guess, made by putting other elements into another crystal's structure, and relaxing or resizing it with learned potentials"}, "values": {"filled_shells": {"Lu 5d": {"electrons_per_atom": 1.9, "centre_eV": -4.56, "lower_mark_eV": -10.3, "upper_mark_eV": -0.1}, "Lu 4f": {"electrons_per_atom": 14.0, "centre_eV": -6.54, "lower_mark_eV": -6.7, "upper_mark_eV": -6.4}, "B 2p": {"electrons_per_atom": 2.3, "centre_eV": -6.87, "lower_mark_eV": -11.9, "upper_mark_eV": -4.8}, "H 1s": {"electrons_per_atom": 0.9, "centre_eV": -7.04, "lower_mark_eV": -9.9, "upper_mark_eV": -4.8}}, "shares_within_0.3_eV_of_the_valence_band_top_percent": {"Lu 5d": 71, "B 2p": 11, "H 1s": 4, "the rest": 14}, "shares_within_0.3_eV_of_the_conduction_band_bottom_percent": {"Lu 5d": 52, "B 2p": 30, "H 1s": 8, "the rest": 10}, "shares_of_the_highest_filled_state_percent": {"Lu 5d": 73, "B 2p": 13, "H 1s": 2, "the rest": 12}, "shares_of_the_lowest_empty_state_percent": {"Lu 5d": 48, "H 1s": 17, "B 2p": 16, "the rest": 19}}, "ground_state": {"method": "r²SCAN", "program": "our DFT code", "energy_above_hull_meV_per_atom": 0, "magnetic_order": "antiferromagnetic"}, "notes_on_the_results": {"notes": ["The remaining notes are on the crystal's structure and ground state.", "The crystal's relaxation moved far from the starting structure.", "Where a spin is spread over several atoms, as here, the gap in r²SCAN was typically about half of HSE06's in our tests."]}, "run_times": {"this_property": ["Our DFT code, r²SCAN single point with density of states (50 atoms, 75 k-points, 500-point k-mesh for the density of states, spin-polarised): 7.9 min on 16 vCPUs (Intel Xeon)."]}}